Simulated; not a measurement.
{"property": "segregation of a dopant, solute or vacancy to a planar fault", "host": "ZnS", "host_structure": "zinc-blende", "fault": "intrinsic stacking fault on (1 1 1)", "guest": "I on a site of S, at a charge of +1", "series": ["Guests on sites of S at the intrinsic stacking fault on (1 1 1) in zinc-blende ZnS"], "definition": "A segregation energy is that of the cell with the guest at a site, less that with it at the reference, 12.1 Å from the fault's middle. A negative one means that the fault binds the guest. The cell has a uniform background of opposite charge, and no free carriers. The record is for this charge alone, which needn't be the stable one. The fault is polar: in r²SCAN an electron's potential energy steps by +0.022 eV across it, as the height rises towards the cation face. So a positive guest lies 0.022 eV higher anywhere below the fault, until free carriers screen the step. Its energies are shifted to count from the crystal on the other side, with the repeated cell's own field taken out. Every method takes r²SCAN's step, so they agree more than they otherwise would.", "method": "r²SCAN, with plane waves and PAW, in a fixed periodic cell of 192 sites, in which the faults lie 25 Å apart and the guest 13.2 Å from its images. The learned potential PET-MAD, which knows no charge, relaxed 24 starts, with the guest or its neighbours pushed off each site. r²SCAN relaxed every atom, from each ideal site, shaken and without symmetry. The plane waves faded out smoothly about a cutoff of 390 eV, with Gaussian smearing of 0.01 eV, and energies are taken to zero width. The k-mesh was 2×2×1, shifted off Γ. The DFT code's search for lower electronic states ran on each final structure, and included magnetic ones. HSE06 and PBEsol repeated the main sites as single points on r²SCAN's structures, at 300 and 300 eV. The structures were scaled by 0.994 for PBEsol, which brings the pure host to that functional's own volume. There is no spin–orbit coupling, and no vibration or temperature. Neighbours are listed out to 2.85 Å, or to 1.22 times the nearest one's distance if that is more.", "known_errors": "No segregation energy has been checked against a measurement. Wider or longer cells moved ten guests' energies by 0.003 eV (3%) on average, and at most by 0.019. A search with about three times the starts, and harder shakes, changed one of 32 cases drawn at random by over 0.01 eV: an interstitial H, by 0.08. None of those guests had a lone pair.", "segregation_energy_on_the_site_nearest_the_fault's_middle_eV": {"r2SCAN": -0.001, "HSE06": 0.009, "PBEsol": -0.003}, "agreement": "Every method is within 0.01 of zero.", "lowest_site_near_the_fault": {"height_ang": 2.73, "segregation_energy_eV": {"r2SCAN": -0.016, "HSE06": -0.012, "PBEsol": -0.015}}, "sites": [{"height_ang": -0.39, "segregation_energy_eV": {"r2SCAN": -0.001, "HSE06": 0.009, "PBEsol": -0.003}, "r2SCAN": {"without_the_guest": {"stacking": "hexagonal", "neighbours_ang": "4 Zn at 2.337", "bader_charge_e": -0.98}, "neighbours_ang": "3 Zn at 2.731, 1 Zn at 2.738", "move_off_the_site_ang": 0.02, "bader_charge_e": -0.43, "gap_on_a_mesh_that_misses_the_band_edges_eV": 3.23}}, {"height_ang": 2.73, "segregation_energy_eV": {"r2SCAN": -0.016, "HSE06": -0.012, "PBEsol": -0.015}, "r2SCAN": {"without_the_guest": {"stacking": "hexagonal", "neighbours_ang": "4 Zn at 2.335", "bader_charge_e": -0.97}, "neighbours_ang": "3 Zn at 2.726, 1 Zn at 2.750", "move_off_the_site_ang": 0.01, "bader_charge_e": -0.43, "gap_on_a_mesh_that_misses_the_band_edges_eV": 3.24}}, {"height_ang": -3.51, "segregation_energy_eV": {"r2SCAN": 0.019}, "r2SCAN": {"without_the_guest": {"stacking": "cubic", "neighbours_ang": "4 Zn at 2.336", "bader_charge_e": -0.97}, "neighbours_ang": "3 Zn at 2.729, 1 Zn at 2.735", "move_off_the_site_ang": 0.02, "bader_charge_e": -0.43, "gap_on_a_mesh_that_misses_the_band_edges_eV": 3.2}}, {"height_ang": 5.84, "segregation_energy_eV": {"r2SCAN": -0.008}, "r2SCAN": {"without_the_guest": {"stacking": "cubic", "neighbours_ang": "4 Zn at 2.334", "bader_charge_e": -0.97}, "neighbours_ang": "3 Zn at 2.724, 1 Zn at 2.749", "move_off_the_site_ang": 0.01, "bader_charge_e": -0.43, "gap_on_a_mesh_that_misses_the_band_edges_eV": 3.21}}, {"height_ang": -9.74, "segregation_energy_eV": {"r2SCAN": 0.022}, "r2SCAN": {"without_the_guest": {"stacking": "cubic", "neighbours_ang": "4 Zn at 2.334", "bader_charge_e": -0.97}, "neighbours_ang": "3 Zn at 2.725, 1 Zn at 2.737", "move_off_the_site_ang": 0.01, "bader_charge_e": -0.43, "gap_on_a_mesh_that_misses_the_band_edges_eV": 3.15}}, {"height_ang": 12.07, "role": "the reference", "stands_at_eV": 0.0, "r2SCAN": {"without_the_guest": {"stacking": "cubic", "neighbours_ang": "4 Zn at 2.334", "bader_charge_e": -0.97}, "neighbours_ang": "3 Zn at 2.725, 1 Zn at 2.737", "move_off_the_site_ang": 0.01, "bader_charge_e": -0.43, "gap_on_a_mesh_that_misses_the_band_edges_eV": 3.16}}], "clean_fault_r2SCAN": {"energy_mJ_per_m2": 12.4, "expansion_along_the_normal_ang": 0.019, "volume_for_each_site_ang3": 19.59}, "perfect_crystal_r2SCAN": {"space_group": "F-43m (216)", "unstrained_cell_to_which_the_indices_refer": {"a_ang": 5.39, "b_ang": 5.39, "c_ang": 5.39, "alpha": 90.0, "beta": 90.0, "gamma": 90.0}, "bulk_modulus_at_fixed_shape_and_sites_GPa": 79, "unstrained_gap_eV": 2.71}, "structures_r2SCAN": {"about": "The atoms are those nearest the guest, in Å from it, with z along the fault's normal.", "cell_ang": [[11.435, -6.602, 0.0], [0.0, 13.203, 0.0], [0.0, 0.0, 24.915]], "at_a_height_of_-0.39_ang": ["I 0.000 0.000 0.000", "Zn -2.222 1.283 0.932", "Zn 2.222 1.284 0.933", "Zn -0.001 -2.566 0.933", "Zn -0.001 0.001 -2.738", "S 3.866 -0.007 0.008", "S 1.939 -3.345 0.008", "S 1.927 3.354 0.008", "S -1.941 -3.345 0.008", "S -3.869 -0.007 0.008", "S -1.928 3.354 0.008", "S 1.944 1.124 -3.159", "S -0.001 -2.245 -3.159", "S -1.946 1.124 -3.160", "S 1.933 1.116 3.194", "S -0.001 -2.232 3.194", "S -1.933 1.116 3.194", "Zn -0.001 0.000 3.918"], "at_the_reference": ["I 0.000 0.000 0.000", "Zn 2.221 -1.282 0.920", "Zn -2.221 -1.283 0.921", "Zn 0.000 2.565 0.921", "Zn 0.000 -0.001 -2.737", "S 1.940 3.345 -0.004", "S 3.867 0.008 -0.004", "S -1.927 -3.353 -0.003", "S 1.927 -3.353 -0.004", "S -3.867 0.008 -0.003", "S -1.940 3.345 -0.003", "S -1.945 1.123 -3.157", "S 1.945 1.123 -3.157", "S 0.000 -2.246 -3.157", "S 1.929 -1.113 3.179", "S -1.928 -1.113 3.180", "S 0.000 2.227 3.180"]}, "run_times": ["r²SCAN relaxation of the perfect crystal, in the DFT code (2 atoms): 7 s on 8 vCPUs (AMD EPYC).", "r²SCAN relaxation of a fault, with single points of it and of the perfect crystal, in the DFT code, 2 runs (16 to 28 atoms): 29 to 82 s each on 16 vCPUs (AMD EPYC).", "a search of a guest's sites and forms on the learned potential PET-MAD (192 atoms): 106 s on 16 vCPUs (AMD EPYC).", "r²SCAN runs of the wide cell without a guest, in the DFT code, 2 runs (192 atoms): 22 to 81 s each on 16 vCPUs (AMD EPYC).", "r²SCAN relaxation and single point of a guest at one site, in the DFT code, 6 runs (192 atoms): 345 to 438 s each on 16 vCPUs (AMD EPYC).", "HSE06 single points on r²SCAN's structures, in the DFT code (192 atoms): 56 s on one H100.", "PBEsol search for the perfect crystal's volume, in the DFT code (2 atoms): 4 s on 8 vCPUs (AMD EPYC).", "PBEsol single points on r²SCAN's structures, in the DFT code, 3 runs (192 atoms): 124 to 148 s each on 16 vCPUs (AMD EPYC)."]}